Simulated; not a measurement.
{"formula": "Mn2Ni9Bi", "space_group": "P4/mmm", "property": "plasma frequency and Fermi velocity", "method": {"name": "r²SCAN", "program": "The DFT code and BoltzTraP2 26.3.1", "known_error": "In our tests on 28 metals, its plasma frequencies missed the measured ones by 13% in the median and were mostly too high, most of all in the magnets Fe and FeSn, at 1.7 and 2.6 times the measured."}, "notes": ["BoltzTraP2 interpolated the bands from 889 irreducible k-points. The sums over the Fermi surface are at 300 K, without spin–orbit coupling. The plasma frequency is Drude's, unscreened. All electrons are taken to have one mean free path λ, which isn't calculated. Correlations that make electrons heavier are left out.", "These are the figures of the magnetic order that is given, and can change much with that order.", "The remaining notes are on the crystal's structure and ground state.", "r²SCAN can give a metal moments that are too large, or that the real one lacks, and can choose the wrong order."], "structure": {"cell": {"a": 3.649, "c": 10.837}, "sites": [["Mn", "2g", 0, 0, 0.3433], ["Ni", "1c", 0.5, 0.5, 0], ["Ni", "2e", 0, 0.5, 0.5], ["Ni", "2h", 0.5, 0.5, 0.3398], ["Ni", "4i", 0, 0.5, 0.1842], ["Bi", "1a", 0, 0, 0]], "relaxed_in": "r²SCAN", "starting_structure": "a guess, made by putting other elements into a known structure and scaling its cell"}, "values": {"plasma_frequency_eV": 4.28, "rms_fermi_velocity_1e5_m_per_s": 4.02, "resistivity_times_mean_free_path_1e-16_ohm_m2": 14.0, "lowest_plasma_frequency_eV": 4.05, "highest_plasma_frequency_eV": 4.39, "resistivity_times_mean_free_path_along_best_axis_1e-16_ohm_m2": 12.7, "resistivity_times_mean_free_path_along_worst_axis_1e-16_ohm_m2": 17.3, "spin_polarisation_of_current_percent": 76}, "ground_state": {"method": "r²SCAN", "program": "dft", "energy_above_hull_meV_per_atom": 87, "magnetic_order": "ferromagnetic"}, "notes_on_the_results": {"notes": ["The plasma frequency is 4.39 eV in the ab plane and 4.05 along c, with a root mean square of 4.28.", "The resistivity times λ is 12.7 × 10⁻¹⁶ Ω m² in the ab plane and 17.3 along c, with a harmonic mean of 14.0.", "The mean plasma frequency is 4.01 eV for the majority spin and 1.50 eV for the minority spin, which add in squares. In these sums the two spins have 0.18 and 0.34 states per eV and atom, with root-mean-square velocities of 6.39 and 1.74 × 10⁵ m/s. With one relaxation time, the current's spin polarisation is 76%, in favour of the majority spin."]}, "run_times": {"this_property": ["r²SCAN single point with band energies, 10 runs (12 atoms, 588 k-points, spin-polarised): from 18 s (bands at 140 k-points) to 80 s (bands at 296 k-points) on 16 vCPUs, summing to 7.0 min.", "BoltzTraP2, band interpolation and Boltzmann transport, 4 runs (12 atoms): from 14 s (18 bands, 140 irreducible k-points) to 23 s (19 bands, 889 irreducible k-points) on 4 vCPUs (AMD EPYC), summing to 71 s.", "Together these used 1.9 vCPU-hours."]}}